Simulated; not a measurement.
{"formula": "RbPa2SbS8", "space_group": "Cm", "property": "orbital make-up of the electronic states", "method": {"name": "r²SCAN+rVV10, with Löwdin's projections of the states", "program": "our DFT code", "known_error": "In our tests on 61 crystals, our DFT code and VASP agreed within 0.05 eV on a centre and 1 point on a share nine times in ten, but another choice of orbitals often changes a share by 10 to 60% of itself, and typically moves a centre by 0.1 eV, or by 0.3 for an early metal's d and 0.7 for a metal's p."}, "notes": ["Our DFT code projects the states on free atoms' orbitals, made orthogonal by Löwdin's method, and our own script averages over energy, so counts and shares are approximate.", "A shell's centre is the mean energy of the middle 80% of its filled states, over all its element's atoms, and its marks are the means around their 10% and 90% points. Its count includes its share of the bonds, so a formally empty shell has one too.", "Energies are from the valence-band top, and states are counted down to −12 eV, or −17 for Rb 4p, Pa 6d, Sb 5s, Sb 5p and S 3p. A shell may have gaps between its marks, so its centre is a mean and needn't be a level. Weight in a distant band can pull a mark far out, and the centre too.", "In reality the 5f states of Pa are much changed by spin–orbit coupling and by correlation, which are left out, so their figures are only a rough guide.", "The shares of the highest filled and the lowest empty state are means over any states that are degenerate with them. Those within 0.3 eV can differ, since a flatter band nearby can outweigh that state.", "The rest of the states lies in shells that aren't named, such as most elements' outer s, or in no orbital, as between the atoms. Most metals' empty p shells aren't projected on, so their neighbours' counts and shares take in part of that weight.", "The d shell of Pa is wide enough to take in part of the neighbours' states, so its weight in the filled states can be too high.", "These states are calculated without spin–orbit coupling, which would split Rb 4p and Sb 5p.", "The remaining notes are on the crystal's structure and ground state.", "Few compounds of Pa have been made, so a missing competing phase is likelier than usual.", "Without spin–orbit coupling, a narrow gap in r²SCAN+rVV10 of a compound of Sb, Te, Hg or Tl can be too wide as well as too narrow.", "With spin–orbit coupling a gap in r²SCAN+rVV10 is usually too narrow, so it needn't be nearer the real one than the gap without."], "values": {"filled_shells": {"Rb 4p": {"electrons_per_atom": 6.0, "centre_eV": -10.13, "lower_mark_eV": -10.3, "upper_mark_eV": -10.0}, "Pa 6d": {"electrons_per_atom": 2.7, "centre_eV": null, "lower_mark_eV": null, "upper_mark_eV": -1.7}, "Pa 5f": {"electrons_per_atom": 1.6, "centre_eV": -1.69, "lower_mark_eV": -3.7, "upper_mark_eV": -0.5}, "Sb 5s": {"electrons_per_atom": 1.8, "centre_eV": -8.4, "lower_mark_eV": -13.6, "upper_mark_eV": -1.9}, "Sb 5p": {"electrons_per_atom": 2.4, "centre_eV": null, "lower_mark_eV": null, "upper_mark_eV": -1.3}, "S 3p": {"electrons_per_atom": 4.4, "centre_eV": -2.5, "lower_mark_eV": -5.0, "upper_mark_eV": -0.9}}, "shares_within_0.3_eV_of_the_valence_band_top_percent": {"S 3p": 71, "Pa 5f": 21, "Pa 6d": 3, "Sb 5s": 1, "the rest": 4}, "shares_within_0.3_eV_of_the_conduction_band_bottom_percent": {"Pa 5f": 91, "S 3p": 4, "Pa 6d": 3, "Sb 5p": 1, "the rest": 2}, "shares_of_the_highest_filled_state_percent": {"S 3p": 66, "Pa 5f": 26, "Pa 6d": 3, "the rest": 5}, "shares_of_the_lowest_empty_state_percent": {"Pa 5f": 89, "S 3p": 3, "Pa 6d": 3, "Sb 5p": 2, "the rest": 2}}, "structure": {"cell": {"a": 7.801, "b": 10.847, "c": 7.452, "beta": 105.94}, "sites": [["Rb", "2a", 0, 0, 0], ["Pa", "4b", 0.1162, 0.2501, 0.5016], ["Sb", "2a", 0.4534, 0, 0.8379], ["S", "2a", 0.1516, 0, 0.6306], ["S", "2a", 0.649, 0, 0.6344], ["S", "4b", 0.316, 0.149, 0.3024], ["S", "4b", 0.3155, 0.3988, 0.3208], ["S", "4b", 0.436, 0.2424, 0.7682]], "relaxed_in": "r²SCAN+rVV10", "starting_structure": "a guess, made by putting other elements into another crystal's structure, and relaxing or resizing it with learned potentials"}, "ground_state": {"method": "r²SCAN+rVV10", "program": "our DFT code", "energy_above_hull_meV_per_atom": 2, "magnetic_order": "none"}, "notes_on_the_results": {"notes": ["Part of Pa 6d lies far down, among the s bands, which pull its lower mark down to −12.5 eV, and can pull its centre too, which comes out at −4.82 eV, so neither is given as a value.", "Part of Sb 5p lies far down, among the s bands, which pull its lower mark down to −11.8 eV, and can pull its centre too, which comes out at −4.20 eV, so neither is given as a value.", "The highest energy at which Rb 4p holds most of the states is −10.01 eV, and the next band begins 1.50 eV above that."]}, "run_times": {"this_property": ["Our DFT code, r²SCAN+rVV10 single point with density of states (12 atoms, 4×4×4 k-mesh, 648-point k-mesh for the density of states): 46 s on 16 vCPUs (Intel Xeon)."]}}